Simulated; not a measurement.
{"property": "local vibrational modes of a defect", "host": "monoclinic HfO₂", "formula": "HfO2", "defect": "N on a site of O", "symbol": "N_O", "charge": "+4", "space_group_of_the_host": "P2_1/c", "series": ["Local modes of an atom on a site of O in monoclinic HfO₂", "Local modes of N_O in monoclinic HfO₂, by charge", "Local modes of N_O(+4) across hosts"], "method": "Every value is calculated by DFT, and not measured, in the plane-wave PAW program VASP 6.6.1, and is in the meta-GGA r²SCAN unless it's under another method's name. The cell has 96 sites, on the lattice of r²SCAN in our DFT code, with one mean-value k-point, a cutoff of 500 eV and the PAW files Hf_sv_GW, N_GW_new and O_GW_new. Its charge has a uniform background, and its forces no correction for that. Each run began with a rough one in PBEsol, from neutral atoms, whose mismatch in charge can set off a BRMIX warning there. The form and spin that it starts from were the lowest at this charge in HSE06, in a search of many sites, shapes and spins in our DFT code, on an earlier build, in which this charge is stable for some Fermi levels. That leaves out states whose carrier spreads into the host's bands. Such a search misses a lower form in about 4% of cases. r²SCAN relaxed that start, and moved the light atom (N#1) by ±0.02 Å along three axes. The other force constants began as the perfect supercell's in r²SCAN, with guessed springs for new bonds. Those that a local mode needs were then calculated, by further moves along it, until at least 95% of it lay along calculated moves. That analysis is by our own code. To compare methods, the screened hybrid HSE06 and the GGAs PBEsol and RPBE were each set to relax the defect in that cell, and to move it there along the highest of those modes, up to three (only the highest of a degenerate set), allowing for a small change in their shape. All keep that one lattice. Each method's own would change its values. There is no dispersion term, spin–orbit coupling, temperature or zero-point expansion of the lattice.", "lab_check": "For modes of heavier atoms, r²SCAN passed a check against 45 measured lines in semiconductors, with none in an oxide. It found no mode for one. Its harmonic values of the rest were 2.0% off on average and 9% at worst, and its changes between defects in one host were 8% off, with the right sign in 269 of the 270 that were over 3%. HSE06 was about 2% off, and PBEsol and RPBE 3 to 4% too low. Over both H and heavier atoms, 45 isotope shifts were 4.6% off. Most of the measured lines were read in abstracts, reviews and tables, and no mode in a gap of the host's bands was among them.", "known_error": "In 95 defects in oxides, nitrides and other crystals with wide gaps, a cell of about twice this size changed local modes by 0.5% on average and 2.6% at most, but for one that relaxed otherwise. A 2×2×2 k-mesh changed those of about 120 defects by 0.2% on average and 3% at most. Harder PAW files at 950 eV changed 115 defects' modes by 0.5% on average and 7% at most. Moving every atom changed three defects' by at most 0.2%. A mode near a band's edge can count as local in one cell and not in another, and one can be missed if it's weakly localised, above all in a gap, or if it lies mostly on a displaced neighbour. Under 1,000 cm⁻¹ HSE06's values, which come from its forces, are now and then rough. ", "definitions": "A local mode here lies outside the perfect crystal's phonon bands (over 1% above their top, or in a gap and 2.5% clear of them), and has at least 30% of its kinetic energy on the light atoms and their neighbours. The defect's other atoms may have modes of their own, which are given apart, and only where they were calculated and lie over 2% above the bands. The point group is that of the atoms within about 3 Å of the defect, to 0.05 Å. Modes that it makes degenerate are given as one, at their mean, since the cell's shape and its k-points can split them, and can lower the point group too. Wavenumbers are harmonic unless they're called anharmonic, and are for each element's commonest isotope. Whether a mode shows in infrared absorption or Raman scattering isn't calculated. A light atom's force constants and own wavenumbers are with every other atom held, along its three principal axes, and aren't lines of a spectrum. Its quartiles are those of the wavenumbers among which its kinetic energy along that axis is shared once all atoms move. Inside the host's bands these are rough, since they rest mostly on the perfect crystal's force constants, and are no sharp lines. A small v is a vacancy.", "structure_in_r²SCAN": {"shape": "One N lies between the sites, with 2 O at 1.36 to 1.37 Å and 3 Hf at 2.43 to 2.95 Å. A 3-fold site of O is empty, 2.12 Å from the N.", "point_group": "C1", "atoms_Å": {"N#1": "0.000 0.000 0.000", "O#2": "-0.179 -0.787 1.090", "O#3": "-0.541 1.227 0.299", "Hf#4": "1.460 -0.083 -1.939", "Hf#5": "-2.245 0.152 1.252", "Hf#6": "1.073 -2.621 0.824"}, "largest_force_left_eV/Å": 0.009}, "electrons_in_r²SCAN": {"net_spin_μB": 1, "moments_in_the_atoms'_spheres_μB": {"N#1": 0.53, "O#2": 0.14, "O#3": 0.09}, "least_gap_within_one_spin_at_the_k_point_eV": 2.63, "energies_of_other_net_spins_above_it_unrelaxed_eV": {"3 μB": 4.26}}, "top_of_the_host's_phonon_bands_in_r²SCAN": "820 cm⁻¹, from the force constants of a perfect cell of 144 sites. Those lack the long-range field of the longest longitudinal optical waves, which may lie higher, or in a gap. Without that field a gap among the optical bands can also close, and a mode in it then isn't listed.", "local_modes": [{"r²SCAN_wavenumber_cm⁻¹": 1110, "degeneracy": 1, "lies": "35% above the host's phonon bands", "shares_of_its_kinetic_energy": {"N#1": 0.61, "O#2": 0.26, "O#3": 0.13}, "moves_for_a_longest_of_1": {"N#1": "0.43 -0.10 -0.90", "O#2": "-0.11 -0.26 0.54", "O#3": "-0.18 0.34 0.20"}, "changes_of_bonds_with_those_moves": {"N#1–O#2": 1.32, "N#1–O#3": 0.88, "N#1–Hf#4": -0.99, "N#1–Hf#5": 0.82}, "isotopes_in_r²SCAN": [{"change": "¹⁵N in place of ¹⁴N at N#1", "wavenumber_cm⁻¹": 1088, "shift_cm⁻¹": -22.5}], "by_method_cm⁻¹": {"r²SCAN": 1110, "HSE06": 1189, "PBEsol": 1097, "RPBE": 1080}, "methods'_range_as_%_of_their_mean": 9.7}, {"r²SCAN_wavenumber_cm⁻¹": 929, "degeneracy": 1, "lies": "13% above the host's phonon bands", "motion": "N#1 moves to and fro between O#2 and O#3, lengthening one distance as it shortens the other: an asymmetric stretch.", "shares_of_its_kinetic_energy": {"N#1": 0.6, "O#3": 0.21, "O#2": 0.13}, "moves_for_a_longest_of_1": {"N#1": "0.26 -0.94 0.21", "O#2": "-0.02 0.32 -0.30", "O#3": "-0.18 0.51 0.12"}, "changes_of_bonds_with_those_moves": {"N#1–O#2": -1.1, "N#1–O#3": 1.45, "N#1–Hf#5": 0.18, "N#1–Hf#6": -1.0}, "isotopes_in_r²SCAN": [{"change": "¹⁵N in place of ¹⁴N at N#1", "wavenumber_cm⁻¹": 910, "shift_cm⁻¹": -18.5}], "by_method_cm⁻¹": {"r²SCAN": 929, "HSE06": 1034, "PBEsol": 941, "RPBE": 907}, "methods'_range_as_%_of_their_mean": 13.3}], "light_atoms_in_r²SCAN": [{"atom": "N#1", "neighbours_Å": {"O#2": 1.357, "O#3": 1.374, "Hf#4": 2.429, "Hf#5": 2.575, "Hf#6": 2.95}, "principal_axes": [{"axis": "-0.45 0.12 0.88", "force_constant_eV/Å²": 42.3, "own_wavenumber_cm⁻¹": 907, "quartiles_cm⁻¹": [350, 1110, 1110]}, {"axis": "-0.25 0.93 -0.26", "force_constant_eV/Å²": 29.3, "own_wavenumber_cm⁻¹": 754, "quartiles_cm⁻¹": [290, 930, 930]}, {"axis": "0.86 0.33 0.39", "force_constant_eV/Å²": 5.09, "own_wavenumber_cm⁻¹": 314, "quartiles_cm⁻¹": [250, 300, 350]}]}], "bonds_by_method_Å": {"mean from N#1 to O#2 and O#3": {"r²SCAN": 1.365, "HSE06": 1.345, "PBEsol": 1.362, "RPBE": 1.374}}, "host_crystal": {"primitive_cell_Å": ["5.1136 0.0000 -0.0068", "0.0000 5.1816 0.0000", "-0.8647 0.0000 5.2237"], "supercell_matrices": {"96 sites": [[0, 0, -2], [2, 0, 1], [-1, -2, 0]]}}, "run_times": ["r²SCAN relaxation, force constants and local modes, in VASP, in the small cell (96 atoms): 4,233 s on 32 vCPUs (AMD EPYC).", "HSE06 relaxation and displacements, in VASP, in the small cell (96 atoms): 10,904 s on 32 vCPUs (AMD EPYC).", "PBEsol relaxation and displacements, in VASP, in the small cell (96 atoms): 1,177 s on 32 vCPUs (Intel Xeon).", "RPBE relaxation and displacements, in VASP, in the small cell (96 atoms): 997 s on 32 vCPUs (Intel Xeon).", "r²SCAN single point at another spin, in VASP, in the small cell (96 atoms): 182 s on 32 vCPUs (AMD EPYC)."]}